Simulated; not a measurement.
{"series": "Pairs of F on a site of O with a defect on a site of Sn in rutile SnO2, at the charge 0", "what_changes": "the partner", "about": "These values are gathered from the members' own records, and the series may have further members that aren't given here. A pair of members is compared in the methods that have both. The methods disagree on it if two put it in opposite orders, each by more than any stated margin, and it's otherwise too close to tell if one is within that margin. Signs are counted likewise. A percentage is null where the mean size is within the margin. Agreement between methods doesn't show that they're right.", "quantities": [{"quantity": "the relaxation volume, in Å³", "methods_and_checks": ["Plane-wave PAW DFT, from supercells' stresses, with each method on its own lattice. Against measurements, and as a share of their mean size, HSE06 missed the volumes of 12 dopants in Si, Ge, GaAs and diamond by 20% on average, the pressure shifts of 16 levels in Si, Ge, GaAs and InP by 19%, and the traceless dipoles of 6 defects in Si and diamond by 26%, with every clear sign right. Most of those levels' shifts are largely the band's own. No other host was checked, and so no oxide or nitride."], "members": [{"member": "Al on a site of Sn", "HSE06": -6.7, "DD-r²SCAN": -6.7, "r²SCAN": -7.1, "HSEsol": -6.8}, {"member": "Ga on a site of Sn", "HSE06": -3.7, "DD-r²SCAN": -3.9, "r²SCAN": -4.2, "HSEsol": -3.9}, {"member": "In on a site of Sn", "HSE06": 4.7, "DD-r²SCAN": 4.4, "r²SCAN": 4.4, "HSEsol": 4.3}, {"member": "Zn on a site of Sn", "HSE06": 2.6, "DD-r²SCAN": 2.1, "HSEsol": 1.9}], "agreement": {"margin": 0.7, "all methods": {"on_each_member's_sign": {"agree": 4, "disagree": 0}, "on_each_pair's_order": {"agree": 6, "disagree": 0}}, "DD-r²SCAN against HSE06": {"on_each_member's_sign": {"agree": 4, "disagree": 0}, "on_each_pair's_order": {"agree": 6, "disagree": 0}, "mean_difference": -0.25, "mean_absolute_difference_as_percent_of_the_mean_size": 5.6, "mean_absolute_difference_in_changes_between_members_as_percent_of_their_mean_size": 4.0}, "HSEsol against HSE06": {"on_each_member's_sign": {"agree": 4, "disagree": 0}, "on_each_pair's_order": {"agree": 6, "disagree": 0}, "mean_difference": -0.35, "mean_absolute_difference_as_percent_of_the_mean_size": 7.9, "mean_absolute_difference_in_changes_between_members_as_percent_of_their_mean_size": 4.9}, "r²SCAN against HSE06": {"on_each_member's_sign": {"agree": 3, "disagree": 0}, "on_each_pair's_order": {"agree": 3, "disagree": 0}, "mean_difference": -0.4, "mean_absolute_difference_as_percent_of_the_mean_size": 7.9, "mean_absolute_difference_in_changes_between_members_as_percent_of_their_mean_size": 1.8}}}]}